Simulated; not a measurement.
{"series": "Thermal ALD from Cu(hfac)(vtms) and Al(CH3CH(CH2)CH3)3", "what_changes": "the film or its face", "about": "These values are gathered from the members' own records, and the series may have further members that aren't given here. A pair of members is compared in the methods that have both. The methods disagree on it if two put it in opposite orders, each by more than any stated margin, and it's otherwise too close to tell if one is within that margin. Signs are counted likewise. A percentage is null where the mean size is within the margin. Agreement between methods doesn't show that they're right.", "quantities": [{"quantity": "the lowest temperature at which one dose of the precursor by itself leaves a C atom a nm² in broken ligands, in K", "methods_and_checks": ["Our own mean-field simulations of thermal ALD on one face of the film, every 25 °C from 50 to 650 °C, with rate constants from plane-wave DFT: rev-vdW-DF2's structures and vibrations, and each functional's single points. Doses are 10 Pa of the precursor for 2 s and 100 Pa of each co-reactant for 10 s. optB88-vdW is close kin to rev-vdW-DF2, and RPBE has no dispersion, which can give a molecule a false barrier to landing. The model has only the film's own surface and buries free carbon only where a quantity says so, so it can miss the decomposition that ends a real window. It assumes that by-products never return, so that an uphill cycle can run, that a dose of Si or B limits itself, and that just one layer of a compound film can react in a cycle, and mixes freely. It also assumes that H and a co-reactant's own species don't crowd the precursor's, though in DFT's layers they do. Many windows rest on that, so a note gives rev-vdW-DF2's value with shared crowding where it differs. Each cycle has its own list of steps, whose choice can change a carbon-bearing precursor's growth hundreds of times, and decide whether there is any. A full layer can jam, since a step's products need their whole size in it, which can give a false lack of growth. Growth can be very sensitive to those sizes: making one residue 7% smaller cut one cycle's a hundredfold, and giving fragments that differ only in H their own sizes, in place of one, moved some onsets by over 200 K, in several functionals alike. Growth counts as the film's where it's near its composition, the precursor doesn't go on depositing with its residues, and no one foreign solid stays favoured, with over one atom a nm² of its foreign elements on the face, through all the doses (in unlimited growth, the precursor's) of the last cycle, or of most of the last ones where they swing. One usually is after some dose, so a real film may be impure. Growth doesn't count as self-limited where a longer dose of the precursor, or of a co-reactant with Al or Zn, was found to raise the deposit steeply, to several layers. All four functionals put every checked deposition from a halide, a carbonyl or RuO4 too far uphill, by about half of its enthalpy's mean size, so a lack of growth, or etching, may be false even where they agree. This model missed our pass mark against published processes (70% of each outcome right, and temperatures within 50 K, better than guessing their median and 75% in order). So did an earlier version, whose cases guided its changes. It ran at its own doses, on flat faces, and is fitted to no case, but wasn't built blind to any. Growth counted, self-limited or not, at any temperature that the paper tried, unless one foreign solid stayed favoured. The figures are rev-vdW-DF2's. Its new cases are too few for a pass. Of 6 processes that grew the metal, it grew it in 3, but all of those are just old cases with one more dose. In 6 that grew an oxide or a nitride, it grew no metal, but nothing else either. For 7 precursors, its temperatures of decomposition were a mean 219 K from the published ones (42% of the absolute temperature; +162 K with its sign), or 120 K (23%; +40 K) if their carbon can become graphite, against 85 K for guessing their median. Many of the published ones are only upper bounds, and one is disputed. On the old cases, which are no test of the changes, it grew the metal in 19 of the 24 that did (RPBE in 4, and rev-vdW-DF2 in 2 if every adsorbate crowds every other), and wrongly in 3 of the 11 that didn't. It was off by 78 K (16%; +58 K) in 18 lowest reported temperatures of growth, against 47 K for guessing, and by 267 K (50%; +255 K) in 8 of decomposition, or 126 K (24%; +37 K) with graphite, against 86 K. Temperatures outside 50 to 650 °C count as those ends, and without graphite 9 of the 15 precursors didn't decompose below 650 °C. Most of the processes that grew the metal burn the ligands of Ru, Rh or Ir, and none confirms the model's growth from a chloride, or of a silicide or an aluminide. The model also missed our pass mark on published processes for Co, Cu, Ni, Pt, W and four nitrides, with no silicide or aluminide among them. They were listed beforehand, but the model was then changed after runs on closely related cycles, and a few weren't calculated. In rev-vdW-DF2 it grew the metal in 13 of 15 that did (7 if every adsorbate crowds every other, and 4 in RPBE), though two of those were only a Cu precursor's own decomposition. The count stayed at 13 until more of nitrogen's steps were added, which made it 14, but that came after these results had been seen, so the gain is no test. It grew the metal in just 2 of 12 more that had been set aside as poorer tests. It grew a conducting nitride in 2 of 10 that did, and only from 450 °C. Of 28 that gave an oxide, another nitride or nothing, it wrongly grew the conductor in 11 (4 with that crowding), and nothing in 14. With O₂ or O₃ as the only co-reactant, all 12 processes of Co, Cu, Ni and W really gave oxides, but it gave the metal in 7. It was off by a mean 122 K (23% of the absolute temperature; +89 K with its sign) in 11 lowest reported temperatures of growth, most of all on the nitrides, against 79 K for guessing their median. In 11 temperatures of decomposition, many only bounds and none on Cu or Ni, it was off by 264 K (51%; +264 K), or 135 K (26%; +84 K) with graphite, against 66 K. Those figures count as 650 °C the 2 that didn't grow below that, and the 7 that didn't decompose (1 with graphite)."], "members": [{"member": "η₂-CuAl(001)", "note": "Perhaps lower in rev-vdW-DF2, r²SCAN+rVV10, optB88-vdW and RPBE. As the precursor lands, a ligand already lets go of much of its hold on the metal, so its binding includes that, and its first barriers aren't those of the whole molecule. Whether a search finds such a form is partly chance, and can make similar precursors' binding differ by over 2 eV. The precursor's carbon has no sink in the model's main runs, so any that stays shuts the face, and limits the growth by assumption. A lack of deposition by the precursor alone, or a window's upper end, is therefore no sign that it's stable. In the other limit, if its carbon can also become graphite with no barrier, which may be too easy, the precursor alone still stops up to 650 °C in rev-vdW-DF2. Other residues, or fragments that don't reach bare C, can still shut the face, so that is no sign of stability either. Near or below the simulated amounts of F* and O*, DFT's layers rebuild the face or react, so their saturation is unsure, and a real face may go on reacting.", "rev-vdW-DF2": 323.0, "r²SCAN+rVV10": 323.0, "optB88-vdW": 323.0, "RPBE": 323.0}, {"member": "θ-CuAl₂(001)", "note": "Perhaps lower in rev-vdW-DF2, r²SCAN+rVV10, optB88-vdW and RPBE. The precursor's carbon has no sink in the model's main runs, so any that stays shuts the face, and limits the growth by assumption. A lack of deposition by the precursor alone, or a window's upper end, is therefore no sign that it's stable. In the other limit, if its carbon can also become graphite with no barrier, which may be too easy, the precursor alone still stops up to 650 °C in rev-vdW-DF2. Other residues, or fragments that don't reach bare C, can still shut the face, so that is no sign of stability either. Near or below the simulated amounts of F*, DFT's layers rebuild the face or react, so their saturation is unsure, and a real face may go on reacting.", "rev-vdW-DF2": 323.0, "r²SCAN+rVV10": 323.0, "optB88-vdW": 323.0, "RPBE": 323.0}, {"member": "θ-CuAl₂(101)", "note": "Perhaps lower in rev-vdW-DF2, r²SCAN+rVV10, optB88-vdW and RPBE. As the precursor lands, a ligand already lets go of much of its hold on the metal, so its binding includes that, and its first barriers aren't those of the whole molecule. Whether a search finds such a form is partly chance, and can make similar precursors' binding differ by over 2 eV. The precursor's carbon has no sink in the model's main runs, so any that stays shuts the face, and limits the growth by assumption. A lack of deposition by the precursor alone, or a window's upper end, is therefore no sign that it's stable. In the other limit, if its carbon can also become graphite with no barrier, which may be too easy, the precursor alone still stops up to 650 °C in rev-vdW-DF2. Other residues, or fragments that don't reach bare C, can still shut the face, so that is no sign of stability either. Near or below the simulated amounts of F*, DFT's layers rebuild the face or react, so their saturation is unsure, and a real face may go on reacting.", "rev-vdW-DF2": 323.0, "r²SCAN+rVV10": 323.0, "optB88-vdW": 323.0, "RPBE": 323.0}], "agreement": {"margin": 25.0, "all methods but RPBE": {"on_each_member's_sign": {"agree": 3, "disagree": 0}, "on_each_pair's_order": {"agree": 0, "disagree": 0, "too_close_to_tell": 3}}, "all methods": {"on_each_member's_sign": {"agree": 3, "disagree": 0}, "on_each_pair's_order": {"agree": 0, "disagree": 0, "too_close_to_tell": 3}}, "r²SCAN+rVV10 against rev-vdW-DF2": {"on_each_member's_sign": {"agree": 3, "disagree": 0}, "on_each_pair's_order": {"agree": 0, "disagree": 0, "too_close_to_tell": 3}, "mean_difference": 0.0, "mean_absolute_difference_as_percent_of_the_mean_size": 0.0, "mean_absolute_difference_in_changes_between_members_as_percent_of_their_mean_size": null}, "optB88-vdW against rev-vdW-DF2": {"on_each_member's_sign": {"agree": 3, "disagree": 0}, "on_each_pair's_order": {"agree": 0, "disagree": 0, "too_close_to_tell": 3}, "mean_difference": 0.0, "mean_absolute_difference_as_percent_of_the_mean_size": 0.0, "mean_absolute_difference_in_changes_between_members_as_percent_of_their_mean_size": null}, "RPBE against rev-vdW-DF2": {"on_each_member's_sign": {"agree": 3, "disagree": 0}, "on_each_pair's_order": {"agree": 0, "disagree": 0, "too_close_to_tell": 3}, "mean_difference": 0.0, "mean_absolute_difference_as_percent_of_the_mean_size": 0.0, "mean_absolute_difference_in_changes_between_members_as_percent_of_their_mean_size": null}}}, {"quantity": "the width of the film's window of self-limited growth up to 400 °C, in K (25 for each temperature in it)", "methods_and_checks": ["Our own mean-field simulations of thermal ALD on one face of the film, every 25 °C from 50 to 650 °C, with rate constants from plane-wave DFT: rev-vdW-DF2's structures and vibrations, and each functional's single points. Doses are 10 Pa of the precursor for 2 s and 100 Pa of each co-reactant for 10 s. optB88-vdW is close kin to rev-vdW-DF2, and RPBE has no dispersion, which can give a molecule a false barrier to landing. The model has only the film's own surface and buries free carbon only where a quantity says so, so it can miss the decomposition that ends a real window. It assumes that by-products never return, so that an uphill cycle can run, that a dose of Si or B limits itself, and that just one layer of a compound film can react in a cycle, and mixes freely. It also assumes that H and a co-reactant's own species don't crowd the precursor's, though in DFT's layers they do. Many windows rest on that, so a note gives rev-vdW-DF2's value with shared crowding where it differs. Each cycle has its own list of steps, whose choice can change a carbon-bearing precursor's growth hundreds of times, and decide whether there is any. A full layer can jam, since a step's products need their whole size in it, which can give a false lack of growth. Growth can be very sensitive to those sizes: making one residue 7% smaller cut one cycle's a hundredfold, and giving fragments that differ only in H their own sizes, in place of one, moved some onsets by over 200 K, in several functionals alike. Growth counts as the film's where it's near its composition, the precursor doesn't go on depositing with its residues, and no one foreign solid stays favoured, with over one atom a nm² of its foreign elements on the face, through all the doses (in unlimited growth, the precursor's) of the last cycle, or of most of the last ones where they swing. One usually is after some dose, so a real film may be impure. Growth doesn't count as self-limited where a longer dose of the precursor, or of a co-reactant with Al or Zn, was found to raise the deposit steeply, to several layers. All four functionals put every checked deposition from a halide, a carbonyl or RuO4 too far uphill, by about half of its enthalpy's mean size, so a lack of growth, or etching, may be false even where they agree. This model missed our pass mark against published processes (70% of each outcome right, and temperatures within 50 K, better than guessing their median and 75% in order). So did an earlier version, whose cases guided its changes. It ran at its own doses, on flat faces, and is fitted to no case, but wasn't built blind to any. Growth counted, self-limited or not, at any temperature that the paper tried, unless one foreign solid stayed favoured. The figures are rev-vdW-DF2's. Its new cases are too few for a pass. Of 6 processes that grew the metal, it grew it in 3, but all of those are just old cases with one more dose. In 6 that grew an oxide or a nitride, it grew no metal, but nothing else either. For 7 precursors, its temperatures of decomposition were a mean 219 K from the published ones (42% of the absolute temperature; +162 K with its sign), or 120 K (23%; +40 K) if their carbon can become graphite, against 85 K for guessing their median. Many of the published ones are only upper bounds, and one is disputed. On the old cases, which are no test of the changes, it grew the metal in 19 of the 24 that did (RPBE in 4, and rev-vdW-DF2 in 2 if every adsorbate crowds every other), and wrongly in 3 of the 11 that didn't. It was off by 78 K (16%; +58 K) in 18 lowest reported temperatures of growth, against 47 K for guessing, and by 267 K (50%; +255 K) in 8 of decomposition, or 126 K (24%; +37 K) with graphite, against 86 K. Temperatures outside 50 to 650 °C count as those ends, and without graphite 9 of the 15 precursors didn't decompose below 650 °C. Most of the processes that grew the metal burn the ligands of Ru, Rh or Ir, and none confirms the model's growth from a chloride, or of a silicide or an aluminide. The model also missed our pass mark on published processes for Co, Cu, Ni, Pt, W and four nitrides, with no silicide or aluminide among them. They were listed beforehand, but the model was then changed after runs on closely related cycles, and a few weren't calculated. In rev-vdW-DF2 it grew the metal in 13 of 15 that did (7 if every adsorbate crowds every other, and 4 in RPBE), though two of those were only a Cu precursor's own decomposition. The count stayed at 13 until more of nitrogen's steps were added, which made it 14, but that came after these results had been seen, so the gain is no test. It grew the metal in just 2 of 12 more that had been set aside as poorer tests. It grew a conducting nitride in 2 of 10 that did, and only from 450 °C. Of 28 that gave an oxide, another nitride or nothing, it wrongly grew the conductor in 11 (4 with that crowding), and nothing in 14. With O₂ or O₃ as the only co-reactant, all 12 processes of Co, Cu, Ni and W really gave oxides, but it gave the metal in 7. It was off by a mean 122 K (23% of the absolute temperature; +89 K with its sign) in 11 lowest reported temperatures of growth, most of all on the nitrides, against 79 K for guessing their median. In 11 temperatures of decomposition, many only bounds and none on Cu or Ni, it was off by 264 K (51%; +264 K), or 135 K (26%; +84 K) with graphite, against 66 K. Those figures count as 650 °C the 2 that didn't grow below that, and the 7 that didn't decompose (1 with graphite)."], "members": [{"member": "η₂-CuAl(001)", "note": "As the precursor lands, a ligand already lets go of much of its hold on the metal, so its binding includes that, and its first barriers aren't those of the whole molecule. Whether a search finds such a form is partly chance, and can make similar precursors' binding differ by over 2 eV. The precursor's carbon has no sink in the model's main runs, so any that stays shuts the face, and limits the growth by assumption. A lack of deposition by the precursor alone, or a window's upper end, is therefore no sign that it's stable. In the other limit, if its carbon can also become graphite with no barrier, which may be too easy, the precursor alone still stops up to 650 °C in rev-vdW-DF2. Other residues, or fragments that don't reach bare C, can still shut the face, so that is no sign of stability either. Near or below the simulated amounts of F* and O*, DFT's layers rebuild the face or react, so their saturation is unsure, and a real face may go on reacting.", "rev-vdW-DF2": 0.0, "r²SCAN+rVV10": 0.0, "optB88-vdW": 0.0, "RPBE": 0.0}, {"member": "θ-CuAl₂(001)", "note": "The precursor's carbon has no sink in the model's main runs, so any that stays shuts the face, and limits the growth by assumption. A lack of deposition by the precursor alone, or a window's upper end, is therefore no sign that it's stable. In the other limit, if its carbon can also become graphite with no barrier, which may be too easy, the precursor alone still stops up to 650 °C in rev-vdW-DF2. Other residues, or fragments that don't reach bare C, can still shut the face, so that is no sign of stability either. Near or below the simulated amounts of F*, DFT's layers rebuild the face or react, so their saturation is unsure, and a real face may go on reacting.", "rev-vdW-DF2": 0.0, "r²SCAN+rVV10": 0.0, "optB88-vdW": 0.0, "RPBE": 0.0}, {"member": "θ-CuAl₂(101)", "note": "As the precursor lands, a ligand already lets go of much of its hold on the metal, so its binding includes that, and its first barriers aren't those of the whole molecule. Whether a search finds such a form is partly chance, and can make similar precursors' binding differ by over 2 eV. The precursor's carbon has no sink in the model's main runs, so any that stays shuts the face, and limits the growth by assumption. A lack of deposition by the precursor alone, or a window's upper end, is therefore no sign that it's stable. In the other limit, if its carbon can also become graphite with no barrier, which may be too easy, the precursor alone still stops up to 650 °C in rev-vdW-DF2. Other residues, or fragments that don't reach bare C, can still shut the face, so that is no sign of stability either. Near or below the simulated amounts of F*, DFT's layers rebuild the face or react, so their saturation is unsure, and a real face may go on reacting.", "rev-vdW-DF2": 0.0, "r²SCAN+rVV10": 0.0, "optB88-vdW": 0.0, "RPBE": 0.0}], "agreement": {"margin": 25.0, "all methods but RPBE": {"on_each_member's_sign": {"agree": 0, "disagree": 0, "too_close_to_tell": 3}, "on_each_pair's_order": {"agree": 0, "disagree": 0, "too_close_to_tell": 3}}, "all methods": {"on_each_member's_sign": {"agree": 0, "disagree": 0, "too_close_to_tell": 3}, "on_each_pair's_order": {"agree": 0, "disagree": 0, "too_close_to_tell": 3}}, "r²SCAN+rVV10 against rev-vdW-DF2": {"on_each_member's_sign": {"agree": 0, "disagree": 0, "too_close_to_tell": 3}, "on_each_pair's_order": {"agree": 0, "disagree": 0, "too_close_to_tell": 3}, "mean_difference": 0.0, "mean_absolute_difference_as_percent_of_the_mean_size": null, "mean_absolute_difference_in_changes_between_members_as_percent_of_their_mean_size": null}, "optB88-vdW against rev-vdW-DF2": {"on_each_member's_sign": {"agree": 0, "disagree": 0, "too_close_to_tell": 3}, "on_each_pair's_order": {"agree": 0, "disagree": 0, "too_close_to_tell": 3}, "mean_difference": 0.0, "mean_absolute_difference_as_percent_of_the_mean_size": null, "mean_absolute_difference_in_changes_between_members_as_percent_of_their_mean_size": null}, "RPBE against rev-vdW-DF2": {"on_each_member's_sign": {"agree": 0, "disagree": 0, "too_close_to_tell": 3}, "on_each_pair's_order": {"agree": 0, "disagree": 0, "too_close_to_tell": 3}, "mean_difference": 0.0, "mean_absolute_difference_as_percent_of_the_mean_size": null, "mean_absolute_difference_in_changes_between_members_as_percent_of_their_mean_size": null}}}]}